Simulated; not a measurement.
{"property": "how strain changes a point defect's energies", "host": "silicon", "formula": "Si", "defect": "an interstitial Co", "symbol": "Co_i", "method": "Plane-wave PAW DFT, in a supercell of 256 sites with one k-point away from Γ, Gaussian smearing of 0.01 eV and no symmetry, at 0 K and without vibrations, dispersion or spin–orbit coupling. Each charge starts from its own lowest site, structure and spin, which a search of many sites, rebonded shapes and random moves had found in r²SCAN and HSE06, without strain and with an older build. Other low shapes or spins were tried again here, and any that came lower was taken. HSE06 relaxed the atoms to 0.005 eV/Å without strain, and to 0.01 at each strain of the series. DD-r²SCAN and r²SCAN each moved the atoms again, without strain. Each method has its own lattice and elastic constants, and its cutoff's middle is 390 eV in HSE06, 570 eV in DD-r²SCAN and 570 eV in r²SCAN. DD-r²SCAN is a dielectric-dependent global hybrid on r²SCAN, whose 8.5% of exact exchange is the inverse of r²SCAN's optical permittivity. G₀W₀ gives only the slope of the host's gap, on r²SCAN's orbitals and lattice and among 6×6×6 k-points, and warned that its gap or screening isn't converged. Each relaxed cell was searched for lower electronic states, with an open shell's net spin held. A strained one starts from the unstrained structure and magnetic order, so another form may come lower under strain. Dipoles come from the stress less the perfect supercell's, averaged over the defect's own symmetry. Charged formation energies have Kumagai and Oba's correction, with r²SCAN's static permittivity and its slope in the strain. Their dipoles take the band edge's own slope, in place of the program's estimated offset.", "known_error": "Against measurements, and as a share of their mean size, HSE06 missed the volumes of 12 dopants in Si, Ge, GaAs and diamond by 20% on average, the pressure shifts of 16 levels in Si, Ge, GaAs and InP by 19%, and the traceless dipoles of 6 defects in Si and diamond by 26%, with every clear sign right. Most of those levels' shifts are largely the band's own. No other host was checked, and so no oxide or nitride.", "definitions": "Strain and stress are positive in tension. The conventional cell's a lies along x and its b in the plane of x and y, and tensors are listed as xx, yy, zz, yz, xz and xy. The elastic dipole is minus the formation energy's slope in the strain, with the atoms' chemical potentials fixed. The relaxation volume is that energy's slope in the pressure, where 1 Å³ is 6.24 meV/GPa. It's the crystal's change of volume at a fixed number of sites. An atom's listed neighbours are only its nearest, and may leave out bonds that are over about a tenth longer. A charged defect's values depend on where its electrons go, and have the Fermi level tied to the valence band's top unless they name the conduction band. Where a strain splits either edge, dipoles and slopes take its mean, while the series takes the highest valence state and the lowest conduction one. Under biaxial strain the crystal is a film on the named plane with a free face, and under uniaxial stress a bar along the named direction with free sides, both by linear elasticity.", "notes": ["At the charge 0: Another spin lay close in the search, so the spin is uncertain."], "host_crystal": {"space_group": "Fd-3m", "a_b_c_Å": {"HSE06": [5.439, 5.439, 5.439], "DD-r²SCAN": [5.438, 5.438, 5.438], "r²SCAN": [5.444, 5.444, 5.444]}, "volume_per_atom_Å3": {"HSE06": 20.11, "DD-r²SCAN": 20.1, "r²SCAN": 20.17}, "bulk_modulus_GPa": {"HSE06": 98, "DD-r²SCAN": 99, "r²SCAN": 97}, "elastic_constants_in_HSE06_GPa": {"C11": 169, "C12": 63, "C44": 81}, "band_gap_eV": {"HSE06": 1.14, "DD-r²SCAN": 1.13, "r²SCAN": 0.77}, "gap_under_pressure_meV_per_GPa": {"HSE06": -17.8, "DD-r²SCAN": -17.0, "r²SCAN": -17.7, "G₀W₀": -15.4}, "dipole_to_add_per_unit_charge_for_the_conduction_band_in_HSE06_eV": [-1.7, -1.7, -1.7, 0.0, 0.0, 0.0]}, "states": [{"charge": 1, "net_spin_μB": 2, "structure_in_HSE06": {"point_group_within_0.04_Å": "-43m", "in_words": "One Co lies between the sites, with 4 Si at 2.42 Å and 6 Si at 2.74 Å. The largest moments, in μB, are 1.77 on Co.", "nearest_atoms_Å": ["Co 0.00 0.00 0.00", "Si -1.40 1.40 -1.40", "Si -1.40 -1.40 1.40", "Si 1.40 1.40 1.40", "Si 1.40 -1.40 -1.40", "Si -2.74 0.00 0.00", "Si 0.00 2.74 0.00", "Si 0.00 0.00 2.74", "Si 0.00 0.00 -2.74", "Si 0.00 -2.74 0.00", "Si 2.74 0.00 0.00"]}, "Bader_charges_and_volumes_in_HSE06": "Co +0.28 e and 12.6 Å³", "elastic_dipole_eV": {"HSE06": [2.7, 2.7, 2.7, 0.0, 0.0, 0.0], "DD-r²SCAN": [2.2, 2.2, 2.2, 0.0, 0.0, 0.0], "r²SCAN": [1.7, 1.7, 1.7, 0.0, 0.0, 0.0]}, "relaxation_volume_Å3": {"HSE06": 4.5, "DD-r²SCAN": 3.6, "r²SCAN": 2.8}, "relaxation_volume_with_the_Fermi_level_at_the_conduction_band_Å3": {"HSE06": 1.6, "DD-r²SCAN": 0.9, "r²SCAN": 0.0}, "slopes_of_the_formation_energy": {"meV_per_%_of_biaxial_strain": {"(0 0 1)": {"HSE06": -34, "DD-r²SCAN": -28, "r²SCAN": -22}}, "meV_per_%_of_strain_under_uniaxial_stress": {"[1 1 0]": {"HSE06": -16, "DD-r²SCAN": -13, "r²SCAN": -10}}}}, {"charge": 0, "net_spin_μB": 1, "structure_in_HSE06": {"point_group_within_0.04_Å": "-3m", "in_words": "One Co lies between the sites, with 6 Si at 2.33 Å. The largest moments, in μB, are 1.13 on Co.", "nearest_atoms_Å": ["Co 0.00 0.00 0.00", "Si 0.70 -0.70 2.10", "Si -0.70 -2.10 0.70", "Si 2.10 0.70 0.70", "Si -2.10 -0.70 -0.70", "Si 0.70 2.10 -0.70", "Si -0.70 0.70 -2.10"]}, "Bader_charges_and_volumes_in_HSE06": "Co -0.16 e and 13.7 Å³", "elastic_dipole_eV": {"HSE06": [3.6, 3.6, 3.6, 0.0, 0.0, 0.0], "DD-r²SCAN": [3.5, 3.5, 3.5, 0.1, -0.1, -0.1], "r²SCAN": [3.4, 3.4, 3.4, 0.1, -0.1, -0.1]}, "relaxation_volume_Å3": {"HSE06": 5.9, "DD-r²SCAN": 5.7, "r²SCAN": 5.6}, "slopes_of_the_formation_energy": {"meV_per_%_of_biaxial_strain": {"(0 0 1)": {"HSE06": -45, "DD-r²SCAN": -44, "r²SCAN": -43}}, "meV_per_%_of_strain_under_uniaxial_stress": {"[1 1 0]": {"HSE06": -21, "DD-r²SCAN": -21, "r²SCAN": -20}}}}], "levels": [{"transition": "(+1/0)", "above_the_valence_band_eV": {"HSE06": 1.1, "DD-r²SCAN": 0.95, "r²SCAN": 0.62}, "growth_of_its_distance_from_the_valence_band_meV_per_GPa": {"HSE06": 9, "DD-r²SCAN": 13, "r²SCAN": 17}, "growth_of_its_distance_from_the_conduction_band_meV_per_GPa": {"HSE06": -26, "DD-r²SCAN": -30, "r²SCAN": -35}}], "agreement_of_the_methods": "Each of the defect's volumes and slopes has 3 methods. Of the 9 that aren't close to zero, they agree on every sign, and their range is a median 37% of the largest size. They agree on the order of the charges' volumes.", "series_in_HSE06": {"hydrostatic_pressure": {"volume_change_%": [-1.5, 0.0, 1.5], "pressure_GPa": [1.52, 0.0, -1.42], "band_gap_eV": [1.109, 1.136, 1.162], "charge_+1": {"change_in_formation_energy_meV": [42, 0, -40], "the_same_at_the_conduction_band_meV": [15, 0, -14], "mean_distance_from_Co_to_its_4_nearest_Si_Å": [2.415, 2.424, 2.433]}, "charge_0": {"change_in_formation_energy_meV": [56, 0, -52], "mean_distance_from_Co_to_its_6_nearest_Si_Å": [2.317, 2.325, 2.334]}, "(+1/0)_above_the_valence_band_eV": [1.115, 1.102, 1.09], "notes": ["At -1.5%, (+1/0) lies in the conduction band, so the charge 0 isn't stable in the gap there, though the supercell holds it."]}, "biaxial_strain_on_(0 0 1)": {"strain_%": [-2.0, -1.0, 0.0, 1.0, 2.0], "stress_GPa": [-3.92, -1.9, 0.0, 1.8, 3.49], "volume_change_per_unit_strain": 1.26, "band_gap_eV": [0.89, 1.015, 1.136, 0.965, 0.799], "rise_of_the_valence_top_beyond_its_mean_slope_meV": [97, 46, 0, 86, 169], "what_spin–orbit_coupling_would_add_to_that_rise_meV": [0, 0, 0, -14, -16], "charge_+1": {"change_in_formation_energy_meV": [167, 81, 0, 52, 102], "the_same_at_the_conduction_band_meV": [-79, -40, 0, -119, -235], "mean_distance_from_Co_to_its_4_nearest_Si_Å": [2.409, 2.417, 2.424, 2.432, 2.439]}, "charge_0": {"change_in_formation_energy_meV": [88, 45, 0, -45, -91], "mean_distance_from_Co_to_its_6_nearest_Si_Å": [2.311, 2.318, 2.325, 2.332, 2.34]}, "(+1/0)_above_the_valence_band_eV": [1.023, 1.066, 1.102, 1.005, 0.908], "notes": ["At -2%, -1%, +1% and +2%, (+1/0) lies in the conduction band, so the charge 0 isn't stable in the gap there, though the supercell holds it."]}, "uniaxial_stress_along_[1 1 0]": {"strain_%": [-1.0, 0.0, 1.0], "stress_GPa": [-1.76, 0.0, 1.7], "volume_change_per_unit_strain": 0.59, "band_gap_eV": [1.027, 1.136, 1.048], "rise_of_the_valence_top_beyond_its_mean_slope_meV": [74, 0, 40], "what_spin–orbit_coupling_would_add_to_that_rise_meV": [-13, 0, -5], "charge_+1": {"change_in_formation_energy_meV": [90, 0, 24], "the_same_at_the_conduction_band_meV": [-19, 0, -64], "mean_distance_from_Co_to_its_4_nearest_Si_Å": [2.421, 2.424, 2.428]}, "charge_0": {"change_in_formation_energy_meV": [22, 0, -20], "mean_distance_from_Co_to_its_6_nearest_Si_Å": [2.32, 2.325, 2.331]}, "(+1/0)_above_the_valence_band_eV": [1.033, 1.102, 1.058], "notes": ["At -1% and +1%, (+1/0) lies in the conduction band, so the charge 0 isn't stable in the gap there, though the supercell holds it."]}}, "run_times": ["HSE06 relaxation and search for lower states of the perfect supercell, in the DFT code (256 atoms): 30 s on one H200.", "HSE06 relaxation and search for lower states, in the DFT code, 2 runs (257 atoms): 47 to 54 s each on one H200.", "HSE06 relaxations and searches for lower states under strain of the perfect supercell, in the DFT code, 2 runs (256 atoms): 59 to 105 s each on one H100.", "HSE06 relaxations and searches for lower states under strain of the perfect supercell, in the DFT code (256 atoms): 61 s on one H200.", "HSE06 relaxations and searches for lower states under strain, in the DFT code (257 atoms): 298 s on one H100.", "r²SCAN relaxation and search for lower states of the perfect supercell, in the DFT code (256 atoms): 229 s on 16 vCPUs (AMD EPYC).", "r²SCAN relaxation, in the DFT code, 2 runs (257 atoms): 241 to 256 s each on 16 vCPUs (AMD EPYC).", "HSE06 relaxation, in the DFT code, 2 runs (257 atoms): 26 to 31 s each on one H200.", "HSE06 relaxations and searches for lower states under strain, in the DFT code (257 atoms): 360 s on one H200.", "DD-r²SCAN relaxation and search for lower states of the perfect supercell, in the DFT code (256 atoms): 62 s on one H200.", "DD-r²SCAN relaxation and search for lower states, in the DFT code, 2 runs (257 atoms): 82 to 88 s each on one H200.", "r²SCAN relaxation and search for lower states, in the DFT code, 2 runs (257 atoms): 341 to 383 s each on 16 vCPUs (AMD EPYC)."]}